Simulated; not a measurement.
{"series": "Adsorption of ethyl compounds, EtX, on amorphous Si₃N₄ with 4.3 NH₂ and 4.3 NH per nm²", "what_changes": "the head group X", "about": "These values are gathered from the members' own records, and the series may have further members that aren't given here. A pair of members is compared in the methods that have both. The methods disagree on it if two put it in opposite orders, each by more than any stated margin, and it's otherwise too close to tell if one is within that margin. Signs are counted likewise. A percentage is null where the mean size is within the margin. Agreement between methods doesn't show that they're right.", "quantities": [{"quantity": "adsorption energy, in eV", "methods_and_checks": ["Plane-wave PAW DFT, with one adsorbate in a periodic slab's cell. A learned potential proposed the poses, r²SCAN+rVV10 relaxed the best, and the other functionals took its lowest structure, which they relaxed again on metals and left as it was elsewhere, so another form may be lower in them. Each value is for the lowest structure found in which the adsorbate stays whole, counted from the clean slab and the free adsorbate, and is negative for binding. A member that reacted in every start, or in effect in its lowest structure, is missing. Reactions weren't searched for and no barrier was calculated, so a member with no remark on a lower product may be only metastable too. Members can also differ in their cell, as each one's coverage shows, and unlike surfaces in their slab's thickness and in how fully they're ended."], "members": [{"member": "C2H6", "note": "0.9 per nm²; no bond to the surface; counted from a metastable form of the clean slab; its class is unchecked against measurements", "r²SCAN+rVV10": -0.31, "rev-vdW-DF2": -0.26, "RPBE-D3": -0.33, "HSE06-D3": -0.35, "ωB97M-V": -0.34}, {"member": "EtOH", "note": "0.9 per nm²; hydrogen-bonded; counted from a metastable form of the clean slab; its class is unchecked against measurements", "r²SCAN+rVV10": -0.84, "rev-vdW-DF2": -0.78, "RPBE-D3": -0.81, "HSE06-D3": -0.83, "ωB97M-V": -0.83}, {"member": "EtSH", "note": "0.9 per nm²; hydrogen-bonded; counted from a metastable form of the clean slab; its class is unchecked against measurements", "r²SCAN+rVV10": -0.67, "rev-vdW-DF2": -0.62, "RPBE-D3": -0.68, "HSE06-D3": -0.76, "ωB97M-V": -0.65}, {"member": "EtCOOH", "note": "0.9 per nm²; hydrogen-bonded; counted from a metastable form of the clean slab; its class is unchecked against measurements", "r²SCAN+rVV10": -1.06, "rev-vdW-DF2": -0.97, "RPBE-D3": -0.99, "HSE06-D3": -1.11, "ωB97M-V": -1.0}, {"member": "EtI", "note": "0.9 per nm²; hydrogen-bonded; counted from a metastable form of the clean slab; its class is unchecked against measurements", "r²SCAN+rVV10": -0.56, "rev-vdW-DF2": -0.5, "RPBE-D3": -0.58, "HSE06-D3": -0.68, "ωB97M-V": -0.6}], "agreement": {"margin": 0.05, "all methods": {"on_each_member's_sign": {"agree": 5, "disagree": 0}, "on_each_pair's_order": {"agree": 9, "disagree": 0, "too_close_to_tell": 1}}, "rev-vdW-DF2 against r²SCAN+rVV10": {"on_each_member's_sign": {"agree": 5, "disagree": 0}, "on_each_pair's_order": {"agree": 10, "disagree": 0}, "mean_difference": 0.062, "mean_absolute_difference_as_percent_of_the_mean_size": 9.0, "mean_absolute_difference_in_changes_between_members_as_percent_of_their_mean_size": 5.1}, "RPBE-D3 against r²SCAN+rVV10": {"on_each_member's_sign": {"agree": 5, "disagree": 0}, "on_each_pair's_order": {"agree": 10, "disagree": 0}, "mean_difference": 0.01, "mean_absolute_difference_as_percent_of_the_mean_size": 4.4, "mean_absolute_difference_in_changes_between_members_as_percent_of_their_mean_size": 12.9}, "HSE06-D3 against r²SCAN+rVV10": {"on_each_member's_sign": {"agree": 5, "disagree": 0}, "on_each_pair's_order": {"agree": 10, "disagree": 0}, "mean_difference": -0.058, "mean_absolute_difference_as_percent_of_the_mean_size": 9.0, "mean_absolute_difference_in_changes_between_members_as_percent_of_their_mean_size": 17.4}, "ωB97M-V against r²SCAN+rVV10": {"on_each_member's_sign": {"agree": 5, "disagree": 0}, "on_each_pair's_order": {"agree": 9, "disagree": 0, "too_close_to_tell": 1}, "mean_difference": 0.004, "mean_absolute_difference_as_percent_of_the_mean_size": 4.7, "mean_absolute_difference_in_changes_between_members_as_percent_of_their_mean_size": 14.0}}}]}